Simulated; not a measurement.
{"series": "N₂ molecules in amorphous In–Ga–Zn oxides in which Zn is 1/4 of the cations", "what_changes": "how much of the rest is Ga, in place of In, and the rate of cooling where the members' names differ in it", "about": "These values are gathered from the members' own records, and the series may have further members that aren't given here. A pair of members is compared in the methods that have both. The methods disagree on it if two put it in opposite orders, each by more than any stated margin, and it's otherwise too close to tell if one is within that margin. Signs are counted likewise. A percentage is null where the mean size is within the margin. Agreement between methods doesn't show that they're right.", "quantities": [{"quantity": "the mean over sites of the barrier of the lowest hop found at charge 0 (N₂ moves to another place), in eV", "methods_and_checks": ["Plane-wave PAW DFT in our DFT code, in periodic amorphous cells of about 72 metal atoms that a learned potential quenched and r²SCAN relaxed. r²SCAN found the structures, and the hybrids are single points there. DD-PBE0 has 1/ε∞ of exact exchange, and HISS is a double range-separated hybrid. Each site is an O that was chosen beside its cell's widest void. \"HSE06, relaxed\" is no single point, but has each structure converged again in HSE06. At each charge DFT relaxed starting structures about the site. Where a first round of those gave a form of the wanted sort, with an even number of electrons, a learned potential proposed more. The lowest form of that sort was taken, which needn't be the lowest in the cell. Where hops were searched, it then settled, step by step, into any lower minimum that it reaches with its charge kept, either over less than 0.2 eV or, if that minimum is no hop away, by a way no higher than its lowest hop. The film wasn't annealed about it. Only whole, neutral N₂ was searched. The first starts lay within about 3.5 Å of the chosen O, and were followed wherever they relaxed to. No dispersion correction was added, which would lower a molecule's energy in the film. Its turning and rattling are treated as harmonic vibrations, which is crude in a wide void. A hop moves the defect by over 1.5 Å, or changes which anions are bonded to each other. It keeps its charge all the way, and in r²SCAN has a barrier back of at least 0.15 eV. Ways on which the charge leaves for a band weren't aimed at, and don't count. A hop may only cross the void that it's in, and leaving that can take several times as much, so the lowest doesn't show how mobile it is. It starts beside its cell's widest void, so the barriers to leaving that are probably higher than those between narrower places. A hop's barrier is r²SCAN's highest saddle over the start, with no zero-point energy or correction for images. Where it has several, those within 0.1 eV of that one were tested too, and some lower ones, as where its prefactor is large. Its rate adds the waiting time over any of them that lengthens the wait by a quarter or more in some method. An untested one may still be the slowest. A rate is along that one way, and counts no time in any minimum but the start. A hop's end may fall further. A single hop may be undone, so these aren't the activation energies of diffusion. A hop is a site's lowest of its sort in r²SCAN, even where the defect would sooner ionise. A site has no value where none of that sort was converged, and may have none where its search suggests a lower one, so those that have one needn't be typical. Nor has it one in a method in which the hop is shallow, with a filled level at its start or a counted saddle over the conduction edge or within 0.3 eV of it. Of a site's hops that end with the same sort of bonds among anions, only the lowest counts, and none does where a lower way was left unjoined. Two sites that lead to one form and hop count once. The methods share their sites, so they can agree on a difference that is only the sites' scatter. At 14 sites of seven such defects in two compositions, r²SCAN's search was repeated with about twice the starts and paths. Two, of F and Cl in an O's place, found lower starts and hadn't ended. Of the others' 14 lowest barriers, eight stayed within 0.05 eV, and six fell, by 3 to 23%, so a lower hop is often missed. Converged again in cells four times as large, in r²SCAN at the lower cutoff, 13 barriers moved by 0.06 eV (root mean square; 4% of their mean), and one of them by about 20%. Another, which moves 26 atoms, didn't converge there. At the same structures, 94 r²SCAN barriers, none of them O₂'s, differed in VASP by 0.05 eV (root mean square; 4% of their mean), and the oxide ion's by 9%. Against the RPA at the same structures, 131 barriers of F, Cl, N₂ and the oxide ion differed by 8% in r²SCAN, 4% in HSE06, 5% in DD-PBE0 and 14% in HISS (root mean squares, over their mean of 1.3 eV). These defects' prefactors weren't tested, and nor was the harmonic approximation. We know of no measured barrier or rate that is surely this defect's, so these values are unchecked."], "members": [{"member": "In:Ga:Zn = 2:1:1, cooled at 10 K/ps", "note": "Over 8 of 8 sites, with a standard error of about 0.41.", "r²SCAN": 1.8, "HSE06": 1.8, "DD-PBE0": 1.79, "HISS": 1.76}, {"member": "In:Ga:Zn = 1:2:1, cooled at 10 K/ps", "note": "Over 7 of 8 sites, with a standard error of about 0.35.", "r²SCAN": 2.06, "HSE06": 2.14, "DD-PBE0": 2.14, "HISS": 2.21, "HSE06, relaxed": 2.14}], "agreement": {"margin": 0.58, "all methods": {"on_each_member's_sign": {"agree": 2, "disagree": 0}, "on_each_pair's_order": {"agree": 0, "disagree": 0, "too_close_to_tell": 1}}, "HSE06 against r²SCAN": {"on_each_member's_sign": {"agree": 2, "disagree": 0}, "on_each_pair's_order": {"agree": 0, "disagree": 0, "too_close_to_tell": 1}, "mean_difference": 0.04, "mean_absolute_difference_as_percent_of_the_mean_size": 2.1, "mean_absolute_difference_in_changes_between_members_as_percent_of_their_mean_size": null}, "DD-PBE0 against r²SCAN": {"on_each_member's_sign": {"agree": 2, "disagree": 0}, "on_each_pair's_order": {"agree": 0, "disagree": 0, "too_close_to_tell": 1}, "mean_difference": 0.035, "mean_absolute_difference_as_percent_of_the_mean_size": 2.3, "mean_absolute_difference_in_changes_between_members_as_percent_of_their_mean_size": null}, "HISS against r²SCAN": {"on_each_member's_sign": {"agree": 2, "disagree": 0}, "on_each_pair's_order": {"agree": 0, "disagree": 0, "too_close_to_tell": 1}, "mean_difference": 0.055, "mean_absolute_difference_as_percent_of_the_mean_size": 4.9, "mean_absolute_difference_in_changes_between_members_as_percent_of_their_mean_size": null}}}, {"quantity": "the mean over sites of log10 of the rate per second of the lowest hop found at charge 0 (N₂ moves to another place), at 400 °C", "methods_and_checks": ["Plane-wave PAW DFT in our DFT code, in periodic amorphous cells of about 72 metal atoms that a learned potential quenched and r²SCAN relaxed. r²SCAN found the structures, and the hybrids are single points there. DD-PBE0 has 1/ε∞ of exact exchange, and HISS is a double range-separated hybrid. Each site is an O that was chosen beside its cell's widest void. \"HSE06, relaxed\" is no single point, but has each structure converged again in HSE06. At each charge DFT relaxed starting structures about the site. Where a first round of those gave a form of the wanted sort, with an even number of electrons, a learned potential proposed more. The lowest form of that sort was taken, which needn't be the lowest in the cell. Where hops were searched, it then settled, step by step, into any lower minimum that it reaches with its charge kept, either over less than 0.2 eV or, if that minimum is no hop away, by a way no higher than its lowest hop. The film wasn't annealed about it. Only whole, neutral N₂ was searched. The first starts lay within about 3.5 Å of the chosen O, and were followed wherever they relaxed to. No dispersion correction was added, which would lower a molecule's energy in the film. Its turning and rattling are treated as harmonic vibrations, which is crude in a wide void. A hop moves the defect by over 1.5 Å, or changes which anions are bonded to each other. It keeps its charge all the way, and in r²SCAN has a barrier back of at least 0.15 eV. Ways on which the charge leaves for a band weren't aimed at, and don't count. A hop may only cross the void that it's in, and leaving that can take several times as much, so the lowest doesn't show how mobile it is. It starts beside its cell's widest void, so the barriers to leaving that are probably higher than those between narrower places. A hop's barrier is r²SCAN's highest saddle over the start, with no zero-point energy or correction for images. Where it has several, those within 0.1 eV of that one were tested too, and some lower ones, as where its prefactor is large. Its rate adds the waiting time over any of them that lengthens the wait by a quarter or more in some method. An untested one may still be the slowest. A rate is along that one way, and counts no time in any minimum but the start. A hop's end may fall further. A single hop may be undone, so these aren't the activation energies of diffusion. A hop is a site's lowest of its sort in r²SCAN, even where the defect would sooner ionise. A site has no value where none of that sort was converged, and may have none where its search suggests a lower one, so those that have one needn't be typical. Nor has it one in a method in which the hop is shallow, with a filled level at its start or a counted saddle over the conduction edge or within 0.3 eV of it. Of a site's hops that end with the same sort of bonds among anions, only the lowest counts, and none does where a lower way was left unjoined. Rates are from harmonic transition-state theory with quantum modes and no thermal expansion, times Skodje and Truhlar's tunnelling factor for a parabolic barrier. A prefactor is one saddle's rate divided by exp(−barrier/kT), so it includes the zero-point energy, which the barrier leaves out. Every method's rate has r²SCAN's prefactor, in which any other mode within 15 cm⁻¹ of zero counts as 15. Two sites that lead to one form and hop count once. The methods share their sites, so they can agree on a difference that is only the sites' scatter. At 14 sites of seven such defects in two compositions, r²SCAN's search was repeated with about twice the starts and paths. Two, of F and Cl in an O's place, found lower starts and hadn't ended. Of the others' 14 lowest barriers, eight stayed within 0.05 eV, and six fell, by 3 to 23%, so a lower hop is often missed. Converged again in cells four times as large, in r²SCAN at the lower cutoff, 13 barriers moved by 0.06 eV (root mean square; 4% of their mean), and one of them by about 20%. Another, which moves 26 atoms, didn't converge there. At the same structures, 94 r²SCAN barriers, none of them O₂'s, differed in VASP by 0.05 eV (root mean square; 4% of their mean), and the oxide ion's by 9%. Against the RPA at the same structures, 131 barriers of F, Cl, N₂ and the oxide ion differed by 8% in r²SCAN, 4% in HSE06, 5% in DD-PBE0 and 14% in HISS (root mean squares, over their mean of 1.3 eV). These defects' prefactors weren't tested, and nor was the harmonic approximation. We know of no measured barrier or rate that is surely this defect's, so these values are unchecked."], "members": [{"member": "In:Ga:Zn = 2:1:1, cooled at 10 K/ps", "note": "Over 8 of 8 sites, with a standard error of about 3.31.", "r²SCAN": -1.5, "HSE06": -1.5, "DD-PBE0": -1.5, "HISS": -1.3}, {"member": "In:Ga:Zn = 1:2:1, cooled at 10 K/ps", "note": "Over 7 of 8 sites, with a standard error of about 2.49.", "r²SCAN": -3.0, "HSE06": -3.6, "DD-PBE0": -3.6, "HISS": -4.1, "HSE06, relaxed": -3.6}], "agreement": {"margin": 4.69, "all methods": {"on_each_member's_sign": {"agree": 0, "disagree": 0, "too_close_to_tell": 2}, "on_each_pair's_order": {"agree": 0, "disagree": 0, "too_close_to_tell": 1}}, "HSE06 against r²SCAN": {"on_each_member's_sign": {"agree": 0, "disagree": 0, "too_close_to_tell": 2}, "on_each_pair's_order": {"agree": 0, "disagree": 0, "too_close_to_tell": 1}, "mean_difference": -0.3, "mean_absolute_difference_as_percent_of_the_mean_size": null, "mean_absolute_difference_in_changes_between_members_as_percent_of_their_mean_size": null}, "DD-PBE0 against r²SCAN": {"on_each_member's_sign": {"agree": 0, "disagree": 0, "too_close_to_tell": 2}, "on_each_pair's_order": {"agree": 0, "disagree": 0, "too_close_to_tell": 1}, "mean_difference": -0.3, "mean_absolute_difference_as_percent_of_the_mean_size": null, "mean_absolute_difference_in_changes_between_members_as_percent_of_their_mean_size": null}, "HISS against r²SCAN": {"on_each_member's_sign": {"agree": 0, "disagree": 0, "too_close_to_tell": 2}, "on_each_pair's_order": {"agree": 0, "disagree": 0, "too_close_to_tell": 1}, "mean_difference": -0.45, "mean_absolute_difference_as_percent_of_the_mean_size": null, "mean_absolute_difference_in_changes_between_members_as_percent_of_their_mean_size": null}}}, {"quantity": "the mean over sites of the formation energy at charge 0, in eV", "methods_and_checks": ["Plane-wave PAW DFT in our DFT code, in periodic amorphous cells of about 72 metal atoms that a learned potential quenched and r²SCAN relaxed. r²SCAN found the structures, and the hybrids are single points there. DD-PBE0 has 1/ε∞ of exact exchange, and HISS is a double range-separated hybrid. Each site is an O that was chosen beside its cell's widest void. \"HSE06, relaxed\" is no single point, but has each structure converged again in HSE06. At each charge DFT relaxed starting structures about the site. Where a first round of those gave a form of the wanted sort, with an even number of electrons, a learned potential proposed more. The lowest form of that sort was taken, which needn't be the lowest in the cell. Where hops were searched, it then settled, step by step, into any lower minimum that it reaches with its charge kept, either over less than 0.2 eV or, if that minimum is no hop away, by a way no higher than its lowest hop. The film wasn't annealed about it. Only whole, neutral N₂ was searched. The first starts lay within about 3.5 Å of the chosen O, and were followed wherever they relaxed to. No dispersion correction was added, which would lower a molecule's energy in the film. Its turning and rattling are treated as harmonic vibrations, which is crude in a wide void. A formation energy counts from the free molecule at rest. A site that has no such form, as one that traps nothing, has no value. Two sites that lead to one form count once. The methods share their sites, so they can agree on a difference that is only the sites' scatter. At 30 sites of ten such defects in three compositions, r²SCAN's search was repeated with up to twice the starts and other random shakes. Of their 55 forms, 51 kept their energy within 0.05 eV. The other four differed by 0.3 to 0.5 eV (20 to 35% of r²SCAN's mean gap), two each way, so a search can miss a lower form. In cells four times as large, relaxed again in r²SCAN at the lower cutoff and with no new search, 55 formation energies moved by 0.13 eV, and 39 levels by 0.12 (root mean squares; both about 9% of that gap). Those of charged added O, of two holes and of two trapped electrons moved by up to 0.5. At the same structures, 16 r²SCAN levels differed in VASP by 0.04 eV, and 47 formation energies by 0.08 (root mean squares; 3 and 6% of that gap). No energy or level of this defect in an amorphous film was compared with a measurement, so those and their trends with composition are unchecked."], "members": [{"member": "In:Ga:Zn = 2:1:1, cooled at 10 K/ps", "note": "Over 7 of 8 sites, with a standard error of about 0.25. Hops were searched at 8 sites, which lets a form settle lower.", "r²SCAN": 0.92, "HSE06": 1.25, "DD-PBE0": 1.22, "HISS": 1.07, "HSE06, relaxed": 1.25}, {"member": "In:Ga:Zn = 1:2:1, cooled at 10 K/ps", "note": "Over 8 of 8 sites, with a standard error of about 0.09. Hops were searched at 7 sites, which lets a form settle lower.", "r²SCAN": 0.74, "HSE06": 1.08, "DD-PBE0": 1.03, "HISS": 0.91, "HSE06, relaxed": 1.08}], "agreement": {"margin": 0.35, "all methods": {"on_each_member's_sign": {"agree": 2, "disagree": 0}, "on_each_pair's_order": {"agree": 0, "disagree": 0, "too_close_to_tell": 1}}, "HSE06 against r²SCAN": {"on_each_member's_sign": {"agree": 2, "disagree": 0}, "on_each_pair's_order": {"agree": 0, "disagree": 0, "too_close_to_tell": 1}, "mean_difference": 0.335, "mean_absolute_difference_as_percent_of_the_mean_size": 40.4, "mean_absolute_difference_in_changes_between_members_as_percent_of_their_mean_size": null}, "DD-PBE0 against r²SCAN": {"on_each_member's_sign": {"agree": 2, "disagree": 0}, "on_each_pair's_order": {"agree": 0, "disagree": 0, "too_close_to_tell": 1}, "mean_difference": 0.295, "mean_absolute_difference_as_percent_of_the_mean_size": 35.5, "mean_absolute_difference_in_changes_between_members_as_percent_of_their_mean_size": null}, "HISS against r²SCAN": {"on_each_member's_sign": {"agree": 2, "disagree": 0}, "on_each_pair's_order": {"agree": 0, "disagree": 0, "too_close_to_tell": 1}, "mean_difference": 0.16, "mean_absolute_difference_as_percent_of_the_mean_size": 19.3, "mean_absolute_difference_in_changes_between_members_as_percent_of_their_mean_size": null}, "HSE06, relaxed against r²SCAN": {"on_each_member's_sign": {"agree": 2, "disagree": 0}, "on_each_pair's_order": {"agree": 0, "disagree": 0, "too_close_to_tell": 1}, "mean_difference": 0.335, "mean_absolute_difference_as_percent_of_the_mean_size": 40.4, "mean_absolute_difference_in_changes_between_members_as_percent_of_their_mean_size": null}}}]}